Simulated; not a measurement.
{"material": "R-3m PdCoO₂(01-12) on P6₃mc ZnO(10-10)", "family": "metals on semiconductors and insulators", "design": {"substrate": "ZnO", "film": "PdCoO2", "fit": 1}, "method": "One abrupt interface between two stoichiometric slabs in vacuum, at 0 K, with the film strained to the substrate. Indices are on the axes of each space group's standard setting. Each crystal was relaxed beforehand in r²SCAN+rVV10 in VASP. The learned potential PET-MAD ranked its faces and endings, and with D3 chose the arrangement, and but for magnetic metals and some other magnets set the film's thinning and inner displacements and each slab's far face, which DFT holds as they are. r²SCAN+rVV10 in our DFT code (PAW, 480 eV, dipole correction) relaxed up to 6 Å on each side of the interface, and the same atoms of each slab alone, for up to three pairs of endings. The values are those of the pair with the highest work of separation less the cost of its two cuts, which is the potential's less what the bare slabs gain in DFT. Band edges are those of the unstrained bulk crystals in HSE06, plus any spin–orbit shift from r²SCAN in VASP, lined up by the atoms' potentials in each slab's middle, and followed to the interface along any field there.", "check_against_measurements": {"summary": "The barriers were compared with published measurements on 249 pairs, whatever face was measured and with a pair's two barriers related by its measured gap, and were 0.45 eV off for electrons and 0.53 for holes (root mean square), with the largest misses on wide gaps. Their differences between two substrates under one metal beat predicting none, though for electrons only narrowly without the gaps of over 5 eV, but those between two metals on one substrate didn't: they were 0.44 eV off against 0.38, though 70% of those measured at 0.2 eV or more had the right sign. The works were compared with those of 62 pairs, mostly from liquid drops on ceramics or glass and then raised by 28% (the median by which the solid metals' calculated surface energies exceed their liquids' measured surface tensions), and were 0.76 J/m² too high on average, most of all on nitrides, SiC and diamond, and their differences were worse than predicting none (1.04 against 0.54 J/m²). The dipole is unchecked. Where two metals' barriers were calculated to differ by 0.65 eV or more, the measured difference was typically a third of that, so a ranking of metals is the calculation's, and may not hold in real contacts. The 25 electron barriers that were calculated at 0.6 eV or less, with 1.5 eV or more for holes, were 0.5 eV too low on average. About a fifth of the library was added after this comparison: most of its magnets, ordered alloys and semimetals, every crystal of over 24 atoms, and those with Pr, Nd or a noble gas. Eleven electron barriers with those metals, seven of them Cr's, were then 0.77 eV off, or 0.43 without Cr on BN, which was 2.2 eV too low. Three more were stopped unfinished.", "properties": {"electron barrier": {"bar": "missed, with an error in a change of substrate of 0.63 eV, against a bar of 0.40 and 1.31 for predicting no change", "least_change_taken_as_resolved": "0.65 eV"}, "hole barrier": {"bar": "missed, with an error in a change of substrate of 0.80 eV, against a bar of 0.40 and 1.71 for predicting no change", "least_change_taken_as_resolved": "0.8 eV"}}, "failed": {"a barrier's change between two metals on one substrate": "an error of 0.44 eV, against a bar of 0.40 and 0.38 for predicting no change", "work of separation": "an error in a change of 1.04 J/m², against a bar of 0.45 and 0.54 for predicting no change"}}, "warnings": ["Nothing tests how far the two crystals would react in time, or whether this interface could be grown. Other faces, endings or oxygen contents can give very different values."], "caution": "Some of these results are doubtful; see the notes after them.", "substrate": {"formula": "ZnO", "space_group": "P6_3mc", "lattice_lengths_A": [3.232, 3.232, 5.202], "face": "(10-10)", "cells_in_the_ending": 1, "outer_planes_before_relaxing": "ZnO, ZnO at 0.9 Å, ZnO at 2.8 Å", "on_the_relaxed_bare_face": "each element's outermost atom lies at a depth of 0.0 Å for O and 0.3 Å for Zn", "hse06_gap_eV": 2.52, "r2scan_rvv10_gap_without_spin_orbit_coupling_eV": 1.19, "spin_orbit_coupling_included": true, "bare_ionisation_energy_eV": 7.07, "bare_electron_affinity_eV": 4.55}, "film": {"formula": "PdCoO2", "space_group": "R-3m", "lattice_lengths_A": [2.817, 2.817, 17.74], "face": "(01-12)", "cells_in_the_ending": 1, "outer_planes_before_relaxing": "O, PdCo at 0.5 Å, O at 1.1 Å, O at 2.4 Å", "on_the_relaxed_bare_face": "each element's outermost atom lies at a depth of 0.0 Å for O, 0.6 Å for Co and 0.6 Å for Pd", "note": "The lattice lengths are the unstrained crystal's, and the bare levels the strained film's.", "bare_work_function_eV": 5.02}, "fit": "4 cells of PdCoO₂(01-12) on 4 of ZnO(10-10), with [01-1-1] along [1-21-3], in 67.3 Å² and 208 atoms; the film is strained by +2.0% and −4.6% in the plane and +1.1% along its normal", "values": {"electron_barrier_eV": 0.53, "hole_barrier_eV": 1.99, "work_of_separation_J_per_m2": 1.44, "shortest_distance_across_A": 1.96, "interface_dipole_eV": -0.06}, "standard_errors": {}, "definitions": {"electron_barrier_eV": "The substrate's conduction edge less the Fermi level.", "hole_barrier_eV": "The Fermi level less the substrate's valence edge.", "work_of_separation_J_per_m2": "The energy to part the interface into two relaxed slabs, with the film still strained.", "shortest_distance_across_A": "The shortest distance between an atom of the substrate and one of the film.", "interface_dipole_eV": "How far joining raises the film's levels against the substrate's, from where a common vacuum level puts them."}, "search": ["the learned potential PET-MAD, with D3's dispersion, relaxed 32 placings, and has a work of separation of 1.41 J/m² for this one", "ZnO ends, before relaxing and in one cell of its face, in ZnO, ZnO at 0.9 Å, ZnO at 2.8 Å", "PdCoO₂ ends, before relaxing and in one cell of its face, in O, PdCo at 0.5 Å, O at 1.1 Å, O at 2.4 Å"], "other_endings": [], "bonding": "shortest distance across 1.96 Å (Co–O, the film's atom first); contacts within 1.17 times their covalent radii and 0.7 Å of both atoms' shortest: Co–O 3.0 per nm² at 1.96–1.99 Å, O–Zn 3.0 per nm² at 2.02 Å, Pd–Zn 3.0 per nm² at 2.47–2.72 Å", "structure": {"cell_A": [[3.232, 5.202, 0.0], [-9.696, 5.202, 0.0], [0.0, 0.0, 46.08]], "symbols": "Zn O Zn O Zn O Zn O Zn O Zn O Zn O Zn O Zn O Zn O Zn O Zn O Zn O Zn O Zn O Zn O Zn O Zn O Zn O Zn O Zn O Zn O Zn O Zn O Zn O Zn O Zn O Zn O Zn O Zn O Zn O Zn O Zn O Zn O Zn O Zn O Zn O Zn O Zn O Zn O Zn O Zn O Zn O Zn O Zn O Zn O Zn O Zn O Zn O Zn O Zn O Zn O Zn O Zn O Zn O Zn O Zn O Zn O Zn O Zn O Zn O Zn O Zn O Zn O O Co Pd O O Co Pd O O Co Pd O O Co Pd O O Co Pd O O Co Pd O O Co Pd O O Co Pd O O Co Pd O O Co Pd O O Co Pd O O Co Pd O O Co Pd O O Co Pd O O Co Pd O O Co Pd O O Co Pd O O Co Pd O O Co Pd O O Co Pd O", "substrate_atoms": 128, "positions_from_the_learned_potential_A": [[-4.86, 5.03, 7.07], [-4.85, 8.42, 6.75], [-3.23, 7.81, 7.55], [-3.24, 5.85, 7.68], [-3.23, 5.19, 9.58], [-3.23, 8.44, 9.51], [-4.85, 7.83, 10.43], [-4.85, 5.85, 10.46], [-4.85, 5.2, 12.31], [-4.85, 8.43, 12.31], [-3.23, 7.8, 13.24], [-3.23, 5.83, 13.24], [-3.23, 5.2, 15.11], [-3.23, 8.43, 15.11], [-4.85, 7.8, 16.04], [-4.85, 5.83, 16.04], [-4.85, 5.2, 17.91], [-4.85, 8.43, 17.91], [-3.23, 7.8, 18.84], [-3.23, 5.83, 18.84], [-3.23, 5.2, 20.71], [-3.23, 8.43, 20.71], [-4.85, 7.8, 21.64], [-4.85, 5.83, 21.64], [-4.92, 5.2, 23.49], [-4.88, 8.45, 23.48], [-6.48, 7.78, 24.36], [-6.5, 5.81, 24.49], [-3.51, 5.09, 26.2], [-3.2, 8.37, 26.17], [-4.86, 7.78, 26.96], [-4.93, 5.85, 27.25], [-1.62, 5.03, 7.07], [-4.85, 3.22, 6.75], [-3.23, 2.61, 7.55], [-0.01, 5.85, 7.68], [-0.0, 5.19, 9.58], [-3.23, 3.23, 9.51], [-4.85, 2.62, 10.43], [-1.62, 5.85, 10.46], [-1.62, 5.2, 12.31], [-4.85, 3.23, 12.31], [-3.23, 2.6, 13.24], [-0.0, 5.83, 13.24], [-0.0, 5.2, 15.11], [-3.23, 3.23, 15.11], [-4.85, 2.6, 16.04], [-1.62, 5.83, 16.04], [-1.62, 5.2, 17.91], [-4.85, 3.23, 17.91], [-3.23, 2.6, 18.84], [-0.0, 5.83, 18.84], [-0.0, 5.2, 20.71], [-3.23, 3.23, 20.71], [-4.85, 2.6, 21.64], [-1.62, 5.83, 21.64], [-1.57, 5.24, 23.56], [-4.84, 3.23, 23.49], [-3.25, 7.77, 24.3], [-3.28, 5.81, 24.37], [0.31, 5.46, 26.46], [-3.41, 3.11, 26.32], [-1.75, 7.28, 26.86], [-1.67, 5.33, 26.82], [-8.09, 5.03, 7.07], [1.61, 3.22, 6.75], [-6.47, 7.81, 7.55], [-6.47, 5.85, 7.68], [-6.47, 5.19, 9.58], [-6.47, 8.44, 9.51], [1.62, 2.62, 10.43], [-8.08, 5.85, 10.46], [-8.08, 5.2, 12.31], [1.62, 3.23, 12.31], [-6.46, 7.8, 13.24], [-6.46, 5.83, 13.24], [-6.46, 5.2, 15.11], [-6.46, 8.43, 15.11], [1.62, 2.6, 16.04], [-8.08, 5.83, 16.04], [-8.08, 5.2, 17.91], [1.62, 3.23, 17.91], [-6.46, 7.8, 18.84], [-6.46, 5.83, 18.84], [-6.46, 5.2, 20.71], [-6.46, 8.43, 20.71], [1.62, 2.6, 21.64], [-8.08, 5.83, 21.64], [-8.13, 5.23, 23.52], [1.63, 3.26, 23.47], [0.04, 2.65, 24.45], [0.01, 0.67, 24.53], [-6.5, 5.13, 26.36], [-6.49, 8.43, 26.2], [-8.03, 7.59, 27.06], [-8.11, 5.67, 27.39], [1.61, 5.03, 7.07], [-1.62, 3.22, 6.75], [-0.0, 2.61, 7.55], [-0.01, 0.64, 7.68], [-6.47, 10.4, 9.58], [-0.0, 3.23, 9.51], [-1.62, 2.62, 10.43], [1.61, 5.85, 10.46], [1.62, 5.2, 12.31], [-1.62, 3.23, 12.31], [-0.0, 2.6, 13.24], [-0.0, 0.63, 13.24], [-0.0, 0.0, 15.11], [-0.0, 3.23, 15.11], [-1.62, 2.6, 16.04], [1.62, 5.83, 16.04], [1.62, 5.2, 17.91], [-1.62, 3.23, 17.91], [-0.0, 2.6, 18.84], [-0.0, 0.63, 18.84], [-0.0, 0.0, 20.71], [-0.0, 3.23, 20.71], [-1.62, 2.6, 21.64], [1.62, 5.83, 21.64], [1.65, 5.24, 23.53], [-1.59, 3.26, 23.52], [-3.21, 2.62, 24.39], [0.06, 5.87, 24.47], [3.14, 5.2, 26.43], [0.31, 3.46, 26.23], [-1.5, 3.23, 26.96], [-1.34, 1.29, 27.25], [-5.5, 7.66, 39.33], [-7.22, 7.39, 38.76], [-4.48, 9.23, 38.74], [-6.61, 5.66, 38.29], [-7.05, 7.73, 36.96], [-6.39, 6.07, 36.43], [-5.99, 9.33, 36.4], [-8.16, 5.72, 35.87], [-6.16, 6.51, 34.6], [-7.93, 6.15, 34.05], [-5.1, 8.11, 34.05], [-7.27, 4.5, 33.5], [-7.69, 6.6, 32.22], [-7.05, 4.94, 31.67], [-6.61, 8.2, 31.69], [-5.57, 9.79, 31.07], [-6.82, 5.38, 29.85], [-8.56, 5.02, 29.22], [-5.76, 6.98, 29.42], [-4.67, 8.54, 28.81], [-3.08, 6.36, 39.33], [-4.8, 6.09, 38.76], [-2.05, 7.93, 38.74], [-4.18, 4.36, 38.29], [-4.62, 6.43, 36.96], [-3.97, 4.77, 36.43], [-3.56, 8.03, 36.4], [-5.73, 4.42, 35.87], [-3.73, 5.21, 34.6], [-5.5, 4.85, 34.05], [-2.67, 6.81, 34.05], [-4.84, 3.2, 33.5], [-5.27, 5.29, 32.23], [-4.61, 3.64, 31.68], [-4.2, 6.89, 31.71], [-3.14, 8.49, 31.15], [-4.36, 4.06, 29.85], [-6.16, 3.69, 29.37], [-3.3, 5.67, 29.35], [-2.26, 7.28, 28.81], [-0.66, 5.06, 39.33], [-2.37, 4.79, 38.76], [0.37, 6.63, 38.74], [-1.76, 3.06, 38.29], [-2.2, 5.13, 36.96], [-1.54, 3.47, 36.43], [-1.14, 6.72, 36.4], [-3.31, 3.12, 35.87], [-1.31, 3.91, 34.6], [-3.08, 3.55, 34.05], [-0.25, 5.51, 34.05], [-2.42, 1.9, 33.49], [-2.84, 3.98, 32.22], [-2.18, 2.32, 31.65], [-1.79, 5.58, 31.69], [-0.72, 7.18, 31.16], [-1.95, 2.72, 29.79], [-3.75, 2.34, 29.38], [-0.89, 4.34, 29.36], [0.1, 5.91, 28.82], [1.77, 3.76, 39.33], [0.05, 3.49, 38.76], [2.8, 5.33, 38.74], [0.66, 1.76, 38.29], [0.22, 3.82, 36.96], [0.88, 2.17, 36.43], [1.29, 5.42, 36.4], [-0.88, 1.82, 35.87], [1.11, 2.61, 34.6], [-0.65, 2.25, 34.05], [2.17, 4.21, 34.05], [0.0, 0.6, 33.48], [-0.42, 2.69, 32.22], [0.23, 1.03, 31.63], [0.64, 4.3, 31.7], [1.71, 5.87, 31.07], [0.44, 1.46, 29.78], [-1.35, 1.02, 29.18], [1.54, 3.09, 29.41], [2.6, 4.6, 28.74]], "relaxed_positions_A": [[-4.86, 5.03, 7.07], [-4.85, 8.42, 6.75], [-3.23, 7.81, 7.55], [-3.24, 5.85, 7.68], [-3.23, 5.19, 9.58], [-3.23, 8.44, 9.51], [-4.85, 7.83, 10.43], [-4.85, 5.85, 10.46], [-4.85, 5.2, 12.31], [-4.85, 8.43, 12.31], [-3.23, 7.8, 13.24], [-3.23, 5.83, 13.24], [-3.23, 5.2, 15.11], [-3.23, 8.43, 15.11], [-4.85, 7.8, 16.04], [-4.85, 5.83, 16.04], [-4.85, 5.2, 17.91], [-4.85, 8.43, 17.91], [-3.23, 7.8, 18.84], [-3.23, 5.83, 18.84], [-3.23, 5.2, 20.71], [-3.23, 8.43, 20.71], [-4.85, 7.8, 21.64], [-4.85, 5.83, 21.64], [-4.92, 5.19, 23.48], [-4.88, 8.45, 23.48], [-6.48, 7.78, 24.37], [-6.51, 5.81, 24.49], [-3.5, 5.09, 26.19], [-3.22, 8.35, 26.17], [-4.87, 7.74, 26.98], [-4.93, 5.81, 27.22], [-1.62, 5.03, 7.07], [-4.85, 3.22, 6.75], [-3.23, 2.61, 7.55], [-0.01, 5.85, 7.68], [-0.0, 5.19, 9.58], [-3.23, 3.23, 9.51], [-4.85, 2.62, 10.43], [-1.62, 5.85, 10.46], [-1.62, 5.2, 12.31], [-4.85, 3.23, 12.31], [-3.23, 2.6, 13.24], [0.0, 5.83, 13.24], [0.0, 5.2, 15.11], [-3.23, 3.23, 15.11], [-4.85, 2.6, 16.04], [-1.62, 5.83, 16.04], [-1.62, 5.2, 17.91], [-4.85, 3.23, 17.91], [-3.23, 2.6, 18.84], [0.0, 5.83, 18.84], [0.0, 5.2, 20.71], [-3.23, 3.23, 20.71], [-4.85, 2.6, 21.64], [-1.62, 5.83, 21.64], [-1.56, 5.24, 23.56], [-4.85, 3.23, 23.49], [-3.26, 7.77, 24.3], [-3.28, 5.8, 24.35], [0.32, 5.48, 26.45], [-3.4, 3.11, 26.32], [-1.74, 7.29, 26.87], [-1.66, 5.34, 26.79], [-8.09, 5.03, 7.07], [1.61, 3.22, 6.75], [-6.47, 7.81, 7.55], [-6.47, 5.85, 7.68], [-6.47, 5.19, 9.58], [-6.47, 8.44, 9.51], [1.62, 2.62, 10.43], [-8.08, 5.85, 10.46], [-8.08, 5.2, 12.31], [1.62, 3.23, 12.31], [-6.46, 7.8, 13.24], [-6.46, 5.83, 13.24], [-6.46, 5.2, 15.11], [-6.46, 8.43, 15.11], [1.62, 2.6, 16.04], [-8.08, 5.83, 16.04], [-8.08, 5.2, 17.91], [1.62, 3.23, 17.91], [-6.46, 7.8, 18.84], [-6.46, 5.83, 18.84], [-6.46, 5.2, 20.71], [-6.46, 8.43, 20.71], [1.62, 2.6, 21.64], [-8.08, 5.83, 21.64], [-8.13, 5.23, 23.53], [1.63, 3.26, 23.47], [0.04, 2.65, 24.45], [0.01, 0.67, 24.54], [-6.52, 5.11, 26.37], [-6.49, 8.43, 26.21], [-8.03, 7.59, 27.06], [-8.11, 5.68, 27.41], [1.61, 5.03, 7.07], [-1.62, 3.22, 6.75], [-0.0, 2.61, 7.55], [-0.01, 0.64, 7.68], [-6.47, 10.4, 9.58], [-0.0, 3.23, 9.51], [-1.62, 2.62, 10.43], [1.61, 5.85, 10.46], [1.62, 5.2, 12.31], [-1.62, 3.23, 12.31], [0.0, 2.6, 13.24], [0.0, 0.63, 13.24], [0.0, 0.0, 15.11], [0.0, 3.23, 15.11], [-1.62, 2.6, 16.04], [1.62, 5.83, 16.04], [1.62, 5.2, 17.91], [-1.62, 3.23, 17.91], [0.0, 2.6, 18.84], [0.0, 0.63, 18.84], [0.0, 0.0, 20.71], [0.0, 3.23, 20.71], [-1.62, 2.6, 21.64], [1.62, 5.83, 21.64], [1.66, 5.23, 23.52], [-1.58, 3.26, 23.52], [-3.21, 2.62, 24.38], [0.07, 5.88, 24.46], [3.14, 5.19, 26.45], [0.31, 3.47, 26.23], [-1.5, 3.24, 26.97], [-1.34, 1.3, 27.26], [-5.51, 7.65, 39.35], [-7.22, 7.38, 38.78], [-4.48, 9.22, 38.76], [-6.61, 5.65, 38.31], [-7.05, 7.72, 36.97], [-6.39, 6.06, 36.45], [-5.99, 9.32, 36.42], [-8.16, 5.71, 35.89], [-6.16, 6.5, 34.61], [-7.93, 6.15, 34.06], [-5.1, 8.1, 34.06], [-7.27, 4.49, 33.51], [-7.7, 6.6, 32.24], [-7.05, 4.94, 31.69], [-6.62, 8.2, 31.71], [-5.58, 9.78, 31.1], [-6.81, 5.38, 29.88], [-8.56, 5.03, 29.24], [-5.74, 6.99, 29.45], [-4.65, 8.56, 28.81], [-3.08, 6.35, 39.35], [-4.8, 6.08, 38.78], [-2.05, 7.92, 38.76], [-4.18, 4.35, 38.31], [-4.63, 6.42, 36.97], [-3.97, 4.76, 36.45], [-3.56, 8.02, 36.42], [-5.73, 4.41, 35.89], [-3.74, 5.2, 34.61], [-5.5, 4.85, 34.06], [-2.67, 6.8, 34.06], [-4.85, 3.19, 33.52], [-5.27, 5.29, 32.24], [-4.61, 3.63, 31.7], [-4.2, 6.89, 31.71], [-3.15, 8.48, 31.16], [-4.37, 4.06, 29.87], [-6.16, 3.71, 29.37], [-3.3, 5.67, 29.38], [-2.25, 7.29, 28.82], [-0.66, 5.05, 39.35], [-2.37, 4.78, 38.78], [0.37, 6.62, 38.76], [-1.76, 3.05, 38.31], [-2.2, 5.12, 36.97], [-1.54, 3.46, 36.45], [-1.14, 6.72, 36.42], [-3.31, 3.11, 35.89], [-1.31, 3.9, 34.61], [-3.08, 3.55, 34.06], [-0.25, 5.5, 34.06], [-2.42, 1.89, 33.51], [-2.84, 3.98, 32.24], [-2.18, 2.31, 31.67], [-1.8, 5.58, 31.7], [-0.73, 7.17, 31.17], [-1.97, 2.72, 29.83], [-3.75, 2.35, 29.38], [-0.9, 4.35, 29.38], [0.1, 5.93, 28.83], [1.77, 3.75, 39.35], [0.05, 3.48, 38.78], [2.79, 5.32, 38.76], [0.66, 1.75, 38.31], [0.22, 3.82, 36.97], [0.88, 2.16, 36.45], [1.28, 5.42, 36.42], [-0.89, 1.81, 35.89], [1.11, 2.6, 34.61], [-0.65, 2.25, 34.06], [2.17, 4.2, 34.06], [0.0, 0.59, 33.5], [-0.42, 2.68, 32.23], [0.23, 1.03, 31.65], [0.64, 4.29, 31.71], [1.7, 5.86, 31.1], [0.44, 1.47, 29.81], [-1.35, 1.02, 29.2], [1.55, 3.09, 29.43], [2.61, 4.61, 28.74]], "largest_force_eV_per_A": 0.024}, "notes_on_the_results": {"known_limit": "Against measurements of liquid metals on crystals with a gap, this method's works of separation did worse than predicting no change. They are those of ideal, clean faces, and can be many times the measured ones, above all on diamond, SiC and nitrides. "}, "run_times": ["structure search with the learned potential PET-MAD and D3 (208 atoms): 255 s on 16 vCPUs (Intel Xeon).", "r²SCAN+rVV10 potentials and edges of a bulk crystal in our DFT code (4 atoms): 4 s on 16 vCPUs (AMD EPYC).", "HSE06 band edges of a bulk crystal in our DFT code (4 atoms): 13 s on 16 vCPUs (Intel Xeon).", "r²SCAN+rVV10 relaxation of a slab in our DFT code, 3 runs (80 to 208 atoms): 84 to 714 s each on 16 vCPUs (AMD EPYC, Intel Xeon).", "r²SCAN+rVV10 single point of a slab in our DFT code (208 atoms): 692 s on 60 vCPUs (Intel Xeon).", "r²SCAN+rVV10 single point of a slab in our DFT code, 2 runs (80 to 128 atoms): 126 to 244 s each on 16 vCPUs (AMD EPYC)."]}